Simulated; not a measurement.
{"formula": "YRh2B", "space_group": "Cmcm", "property": "plasma frequency and Fermi velocity", "method": {"name": "r²SCAN", "program": "The DFT code and BoltzTraP2 26.3.1", "known_error": "In our tests on 28 metals, its plasma frequencies missed the measured ones by 13% in the median and were mostly too high, most of all in the magnets Fe and FeSn, at 1.7 and 2.6 times the measured."}, "notes": ["BoltzTraP2 interpolated the bands from 735 irreducible k-points. The sums over the Fermi surface are at 300 K, without spin–orbit coupling. The plasma frequency is Drude's, unscreened. All electrons are taken to have one mean free path λ, which isn't calculated. Correlations that make electrons heavier are left out."], "structure": {"cell": {"a": 3.93, "b": 15.619, "c": 3.961}, "sites": [["Y", "4c", 0, 0.1013, 0.25], ["Rh", "4c", 0, 0.4412, 0.25], ["Rh", "4c", 0, 0.7498, 0.25], ["B", "4c", 0, 0.3084, 0.25]], "relaxed_in": "r²SCAN", "starting_structure": "a guess, made by putting other elements into another crystal's structure, and relaxing or resizing it with learned potentials"}, "values": {"plasma_frequency_eV": 2.91, "rms_fermi_velocity_1e5_m_per_s": 4.12, "resistivity_times_mean_free_path_1e-16_ohm_m2": 26.9, "lowest_plasma_frequency_eV": 2.88, "highest_plasma_frequency_eV": 2.95, "resistivity_times_mean_free_path_along_best_axis_1e-16_ohm_m2": 25.6, "resistivity_times_mean_free_path_along_worst_axis_1e-16_ohm_m2": 27.7}, "ground_state": {"method": "r²SCAN", "program": "dft", "energy_above_hull_meV_per_atom": 0, "magnetic_order": "none"}, "notes_on_the_results": {"notes": ["The plasma frequency is 2.95 eV along b, 2.89 along a and 2.88 along c, with a root mean square of 2.91. On their own k-mesh, these sums have 0.29 states per eV and atom at the Fermi level.", "The resistivity times λ is 25.6 × 10⁻¹⁶ Ω m² along b, 27.5 along c and 27.7 along a, with a harmonic mean of 26.9."]}, "run_times": {"this_property": ["r²SCAN single point with band energies (8 atoms, 384 k-points, bands at 116 k-points): 12 s on 4 vCPUs (AMD EPYC).", "r²SCAN single point with band energies, 4 runs (8 atoms, 384 k-points): from 8 s (bands at 335 k-points) to 15 s (bands at 735 k-points) on 16 vCPUs (AMD EPYC), summing to 45 s.", "BoltzTraP2, band interpolation and Boltzmann transport, 3 runs (8 atoms, 5 bands): from 6 s (735 irreducible k-points) to 8 s (335 irreducible k-points) on 4 vCPUs (AMD EPYC), summing to 21 s.", "Together these used 14 vCPU-minutes."]}}